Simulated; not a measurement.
{"formula": "Ba4RuIr2O10", "space_group": "Cmc2_1", "property": "surface energy and band edges", "of": {"face": "(0 0 1)", "terminations": ["IrO2, with Ba at 0.17 Å beneath it as cut", "2 O, with RuO2 at 1.27 Å beneath it as cut"]}, "method": {"name": "r²SCAN on a slab, with HSE06 for the band edges that are marked so", "program": "dft"}, "notes": ["The cut breaks 20.8 Ba–O (2.76 to 3.13 Å) and 5.2 Ir–O (2.00 Å) bonds per nm², for the two new faces together.", "The slab's two sides differ, so its energy and stress are their means, and any pair of numbers is in the order of the terminations.", "The slab is bare and stoichiometric. A learned potential (PET-OMat) chose its cut and starting positions, from which r²SCAN relaxed it, with its middle held.", "The values leave out spin–orbit coupling.", "The remaining notes are on the crystal's structure and ground state.", "The ground state's band edges weren't searched for again with spin–orbit coupling, so its gap with that may be too wide. The ground state's two gaps alone don't show whether spin–orbit coupling has inverted the bands.", "With spin–orbit coupling a gap in r²SCAN is usually too narrow, unless the bands are inverted, so it needn't be nearer the real one than the gap without.", "The magnetic orders were compared without spin–orbit coupling, which is strong on Ru, and can change which is lowest.", "r²SCAN can choose the wrong magnetic order, or give one to a crystal that really has none."], "caution": "Some of these results are doubtful; see the notes after them.", "structure": {"cell": {"a": 5.793, "b": 13.279, "c": 13.17}, "sites": [["Ba", "4a", 0, 0.0104, 0], ["Ba", "4a", 0, 0.2121, 0.2458], ["Ba", "4a", 0, 0.2849, 0.524], ["Ba", "4a", 0, 0.4918, 0.771], ["Ru", "4a", 0, 0.3749, 0.0347], ["Ir", "4a", 0, 0.1274, 0.736], ["Ir", "4a", 0, 0.2505, 0.8848], ["O", "4a", 0, 0.021, 0.229], ["O", "4a", 0, 0.2145, 0.0353], ["O", "4a", 0, 0.2879, 0.7337], ["O", "4a", 0, 0.4823, 0.5336], ["O", "8b", 0.2321, 0.1388, 0.8517], ["O", "8b", 0.2295, 0.3616, 0.9196], ["O", "8b", 0.2485, 0.1318, 0.6312]], "relaxed_in": "r²SCAN", "starting_structure": "a guess, made by putting other elements into another crystal's structure, and relaxing or resizing it with learned potentials", "slab": {"atoms": 68, "thickness_A": 26.3, "surface_cell": {"a": 5.79, "b": 7.24, "gamma": 66.4}}}, "values": {"mean_surface_energy_J_per_m2": null, "ionisation_energy_eV": null, "electron_affinity_eV": null}, "ground_state": {"method": "r²SCAN", "program": "dft", "energy_above_hull_meV_per_atom": 0, "magnetic_order": "ferromagnetic", "kind_of_order_is_decided_in_this_method": false}, "notes_on_the_results": {"notes": ["Those differ slightly, which adds to the error of any difference between the runs, and can by itself fail a check.", "The slab, or the cell that it's set against, may not have kept the crystal's state of spins and orbitals, since the slab has under a quarter of that cell's gap. So its figures are unreliable, and none is given as a value.", "The remaining notes are on the crystal's structure and ground state.", "The magnetic order is undecided, since the lowest states are too close to rank with confidence.", "Without a U, the gap in r²SCAN of a compound with moments on an open d shell can be several times too narrow."], "on_the_method": {"known_error": "None applies, since it gives no value."}}, "run_times": {"this_property": ["The learned potential PET-OMat, first guess at the structure, which DFT may not use (34 atoms): 15 s on 4 vCPUs (Intel Xeon).", "The learned potential PET-OMat, screening and relaxations of candidate slabs, 5 runs: from 11 s (at most 96 atoms) to 12 min (at most 200 atoms, 10 faces) on 16 vCPUs, summing to 23 min.", "r²SCAN relaxation in a fixed cell, 12 runs (spin-polarised, cell with vacuum): from 94 s (34 atoms, 35 k-points, 6 steps) to 65 min (102 atoms, 15 k-points, 8 steps) on 16 vCPUs, summing to 3.0 h.", "r²SCAN relaxation in a fixed cell, 2 runs (170 atoms, 15 k-points, spin-polarised, cell with vacuum, 7 steps): 17 to 23 min each on 32 vCPUs (Intel Xeon).", "r²SCAN single point, 25 runs (spin-polarised): from 58 s (34 atoms, 60 k-points) to 32 min (68 atoms, 80 k-points, cell with vacuum) on 16 vCPUs, summing to 3.8 h.", "r²SCAN single point, 4 runs (170 atoms, 32 k-points, spin-polarised, cell with vacuum): 25 to 44 min each on 32 vCPUs (Intel Xeon), summing to 2.3 h.", "r²SCAN single point with band energies, 3 runs (spin-polarised): from 47 s (34 atoms, 24 k-points, bands at 1 k-point) to 12 min (102 atoms, 15 k-points, bands at 18 k-points, cell with vacuum) on 16 vCPUs (Intel Xeon), summing to 14 min.", "r²SCAN single point with band energies (170 atoms, 32 k-points, bands at 17 k-points, spin-polarised, cell with vacuum): 33 min on 32 vCPUs (Intel Xeon).", "HSE06 single point with band energies (34 atoms, 24 k-points, bands at 4 k-points, spin-polarised): 3.8 min on 32 vCPUs (Intel Xeon).", "HSE06 single point, 3 runs (spin-polarised, cell with vacuum): from 6.6 min (68 atoms, 6 k-points) to 11 min (34 atoms, 12 k-points) on 16 vCPUs, summing to 25 min.", "HSE06 single point, 2 runs (102 atoms, 6 k-points, spin-polarised, cell with vacuum): 24 to 28 min each on 32 vCPUs (Intel Xeon).", "r²SCAN single point (170 atoms, 8 k-points, spin-polarised, cell with vacuum): 63 min on 32 vCPUs (Intel Xeon).", "Together these used 300 vCPU-hours.", "These runs were for 5 cuts of its faces together."]}}